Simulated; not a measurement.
{"formula": "Ca3Ir2B", "space_group": "C2/c", "property": "plasma frequency and Fermi velocity", "method": {"name": "r²SCAN", "program": "The DFT code and BoltzTraP2 26.3.1", "known_error": "In our tests on 28 metals, its plasma frequencies missed the measured ones by 13% in the median and were mostly too high, most of all in the magnets Fe and FeSn, at 1.7 and 2.6 times the measured."}, "notes": ["BoltzTraP2 interpolated the bands from 4667 irreducible k-points. The sums over the Fermi surface are at 300 K, without spin–orbit coupling. The plasma frequency is Drude's, unscreened. All electrons are taken to have one mean free path λ, which isn't calculated. Correlations that make electrons heavier are left out."], "structure": {"cell": {"a": 9.303, "b": 8.406, "c": 6.909, "beta": 103.42}, "sites": [["Ca", "4e", 0, 0.1196, 0.25], ["Ca", "8f", 0.1776, 0.4337, 0.9841], ["Ir", "8f", 0.1728, 0.2258, 0.6359], ["B", "4e", 0, 0.7889, 0.25]], "relaxed_in": "r²SCAN", "starting_structure": "a guess, made by putting other elements into another crystal's structure, and relaxing or resizing it with learned potentials"}, "values": {"plasma_frequency_eV": 3.22, "rms_fermi_velocity_1e5_m_per_s": 4.69, "resistivity_times_mean_free_path_1e-16_ohm_m2": 23.9, "lowest_plasma_frequency_eV": 2.05, "highest_plasma_frequency_eV": 4.67, "resistivity_times_mean_free_path_along_best_axis_1e-16_ohm_m2": 12.4, "resistivity_times_mean_free_path_along_worst_axis_1e-16_ohm_m2": 46.8}, "ground_state": {"method": "r²SCAN", "program": "dft", "energy_above_hull_meV_per_atom": 15, "magnetic_order": "none"}, "notes_on_the_results": {"notes": ["The plasma frequency is 4.67 eV at 2° from [10−1], 2.27 at 19° from [101] and 2.05 along b, with a root mean square of 3.22. On their own k-mesh, these sums have 0.40 states per eV and atom at the Fermi level.", "The resistivity times λ is 12.4 × 10⁻¹⁶ Ω m² along [10−1], 42.7 at 19° from [101] and 46.8 along b, with a harmonic mean of 23.9."]}, "run_times": {"this_property": ["r²SCAN single point with band energies, 13 runs (12 atoms, 192 k-points): from 14 s (bands at 86 k-points) to 38 s (bands at 1,167 k-points) on 16 vCPUs (AMD EPYC), summing to 5.4 min.", "BoltzTraP2, band interpolation and Boltzmann transport, 4 runs (12 atoms, 5 bands): from 4 s (86 irreducible k-points) to 21 s (1,628 irreducible k-points) on 4 vCPUs (AMD EPYC), summing to 39 s.", "BoltzTraP2, band interpolation and Boltzmann transport (12 atoms, 5 bands, 4,667 irreducible k-points): 48 s on 32 vCPUs (Intel Xeon).", "Together these used 1.9 vCPU-hours."]}}